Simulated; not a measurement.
{"material": "Pm-3m NbRh₃(110) on Pm-3m Ca₃PN(110)", "family": "metals on semiconductors and insulators", "design": {"substrate": "Ca3PN", "film": "NbRh3", "fit": 1}, "method": "One abrupt interface between two stoichiometric slabs in vacuum, at 0 K, with the film strained to the substrate. Indices are on the axes of each space group's standard setting. Each crystal was relaxed beforehand in r²SCAN+rVV10 in VASP. The learned potential PET-MAD ranked its faces and endings, and with D3 chose the arrangement, and but for magnetic metals and some other magnets set the film's thinning and inner displacements and each slab's far face, which DFT holds as they are. r²SCAN+rVV10 in our DFT code (PAW, 480 eV, dipole correction) relaxed up to 6 Å on each side of the interface, and the same atoms of each slab alone, for up to three pairs of endings. The values are those of the pair with the highest work of separation less the cost of its two cuts, which is the potential's less what the bare slabs gain in DFT. Band edges are those of the unstrained bulk crystals in HSE06, plus any spin–orbit shift from r²SCAN in VASP, lined up by the atoms' potentials in each slab's middle, and followed to the interface along any field there.", "check_against_measurements": {"summary": "The barriers were compared with published measurements on 249 pairs, whatever face was measured and with a pair's two barriers related by its measured gap, and were 0.45 eV off for electrons and 0.53 for holes (root mean square), with the largest misses on wide gaps. Their differences between two substrates under one metal beat predicting none, though for electrons only narrowly without the gaps of over 5 eV, but those between two metals on one substrate didn't: they were 0.44 eV off against 0.38, though 70% of those measured at 0.2 eV or more had the right sign. The works were compared with those of 62 pairs, mostly from liquid drops on ceramics or glass and then raised by 28% (the median by which the solid metals' calculated surface energies exceed their liquids' measured surface tensions), and were 0.76 J/m² too high on average, most of all on nitrides, SiC and diamond, and their differences were worse than predicting none (1.04 against 0.54 J/m²). The dipole is unchecked. Where two metals' barriers were calculated to differ by 0.65 eV or more, the measured difference was typically a third of that, so a ranking of metals is the calculation's, and may not hold in real contacts. The 25 electron barriers that were calculated at 0.6 eV or less, with 1.5 eV or more for holes, were 0.5 eV too low on average. About a fifth of the library was added after this comparison: most of its magnets, ordered alloys and semimetals, every crystal of over 24 atoms, and those with Pr, Nd or a noble gas. Eleven electron barriers with those metals, seven of them Cr's, were then 0.77 eV off, or 0.43 without Cr on BN, which was 2.2 eV too low. Three more were stopped unfinished.", "properties": {"electron barrier": {"bar": "missed, with an error in a change of substrate of 0.63 eV, against a bar of 0.40 and 1.31 for predicting no change", "least_change_taken_as_resolved": "0.65 eV"}, "hole barrier": {"bar": "missed, with an error in a change of substrate of 0.80 eV, against a bar of 0.40 and 1.71 for predicting no change", "least_change_taken_as_resolved": "0.8 eV"}}, "failed": {"a barrier's change between two metals on one substrate": "an error of 0.44 eV, against a bar of 0.40 and 0.38 for predicting no change", "work of separation": "an error in a change of 1.04 J/m², against a bar of 0.45 and 0.54 for predicting no change"}}, "known_limit": "Against measurements of liquid metals on crystals with a gap, this method's works of separation did worse than predicting no change. They are those of ideal, clean faces, and can be many times the measured ones, above all on diamond, SiC and nitrides.", "warnings": ["Nothing tests how far the two crystals would react in time, or whether this interface could be grown. Other faces, endings or oxygen contents can give very different values."], "caution": "Some of these results are doubtful; see the notes after them.", "substrate": {"formula": "Ca3PN", "space_group": "Pm-3m", "lattice_lengths_A": [4.697, 4.697, 4.697], "face": "(110)", "cells_in_the_ending": 1, "outer_planes_before_relaxing": "Ca, CaPN at 1.7 Å (the cut goes through a plane of Ca₂, and leaves it partly filled, with Ca)", "on_the_relaxed_bare_face": "each element's outermost atom lies at a depth of 0.0 Å for Ca, 1.0 Å for N and 1.3 Å for P", "hse06_gap_eV": 1.62, "r2scan_rvv10_gap_without_spin_orbit_coupling_eV": 1.11, "spin_orbit_coupling_included": false, "bare_ionisation_energy_eV": 2.18, "bare_electron_affinity_eV": 0.56}, "film": {"formula": "NbRh3", "space_group": "Pm-3m", "lattice_lengths_A": [3.86, 3.86, 3.86], "face": "(110)", "cells_in_the_ending": 1, "outer_planes_before_relaxing": "Rh₂, NbRh at 1.4 Å, Rh₂ at 2.7 Å", "on_the_relaxed_bare_face": "each element's outermost atom lies at a depth of 0.0 Å for Rh and 1.2 Å for Nb", "note": "The lattice lengths are the unstrained crystal's, and the bare levels the strained film's.", "bare_work_function_eV": 4.33}, "fit": "3 cells of NbRh₃(110) on 2 of Ca₃PN(110), with [1-11] along [1-10], in 62.4 Å² and 130 atoms; the film is strained by −0.6% and −0.6% in the plane and +0.6% along its normal", "values": {"electron_barrier_eV": 0.84, "hole_barrier_eV": 0.78, "work_of_separation_J_per_m2": 2.3, "shortest_distance_across_A": 2.16, "interface_dipole_eV": 2.93}, "standard_errors": {"work_of_separation_J_per_m2": 0.15, "electron_barrier_eV": 0.23, "hole_barrier_eV": 0.23, "interface_dipole_eV": 0.3, "shortest_distance_across_A": 0.1}, "definitions": {"electron_barrier_eV": "The substrate's conduction edge less the Fermi level.", "hole_barrier_eV": "The Fermi level less the substrate's valence edge.", "work_of_separation_J_per_m2": "The energy to part the interface into two relaxed slabs, with the film still strained.", "shortest_distance_across_A": "The shortest distance between an atom of the substrate and one of the film.", "interface_dipole_eV": "How far joining raises the film's levels against the substrate's, from where a common vacuum level puts them.", "standard_errors": "Rough allowances for tied endings, a field in a slab, charge in r²SCAN's bands or a semimetal's gap on the k-mesh. They aren't statistical, and leave out the method's own error."}, "search": ["the learned potential PET-MAD, with D3's dispersion, relaxed 32 placings of 3 pairs of endings, and has a work of separation of 2.66 J/m² for this one", "Ca₃PN ends, before relaxing and in one cell of its face, in Ca, CaPN at 1.7 Å (the cut goes through a plane of Ca₂, and leaves it partly filled, with Ca)", "NbRh₃ ends, before relaxing and in one cell of its face, in Rh₂, NbRh at 1.4 Å, Rh₂ at 2.7 Å"], "other_endings": ["in the same DFT with NbRh₃ ending in Rh, NbRh at 1.4 Å, Rh₂ at 2.7 Å (the cut goes through a plane of Rh₂, and leaves it partly filled, with Rh), which ranks 0.01 J/m² behind: electron barrier 1.29 eV, hole barrier 0.33 eV, dipole +2.32 eV and work of separation 2.60 J/m², with a bare work function of 4.18 eV for NbRh₃ and Rh–N nearest across (its joined cell's furthest atom, of Rh, moved 2.58 Å; less sure, for charge in r²SCAN's own bands, states deep in a bare slab's gap, a rearranged joined cell and a rearranged bare slab)", "in the same DFT with NbRh₃ ending in NbRh, Rh₂ at 1.4 Å, NbRh at 2.7 Å, which ranks 0.26 J/m² behind: electron barrier 0.80 eV, hole barrier 0.82 eV, dipole +2.70 eV and work of separation 2.03 J/m², with a bare work function of 4.06 eV for NbRh₃ and Nb–N nearest across (its joined cell's furthest atom, of Ca, moved 1.27 Å; less sure, for a field in a slab, states deep in a bare slab's gap and a rearranged joined cell)", "another pair of endings ties with the first, in this ranking or in the potential's alone, so its values could have come first"], "bonding": "shortest distance across 2.16 Å (Rh–N, the film's atom first); contacts within 1.17 times their covalent radii and 0.7 Å of both atoms' shortest: Rh–N 3.2 per nm² at 2.16–2.19 Å, Rh–P 6.4 per nm² at 2.55–2.74 Å, Rh–Ca 24.0 per nm² at 2.60–3.19 Å, Nb–Ca 3.2 per nm² at 3.06–3.39 Å", "structure": {"cell_A": [[0.0, 6.643, 0.0], [-9.395, 0.0, 0.0], [0.0, 0.0, 50.4]], "symbols": "Ca Ca P N Ca Ca Ca P N Ca Ca Ca P N Ca Ca Ca P N Ca Ca Ca P N Ca Ca Ca P N Ca Ca Ca P N Ca Ca Ca P N Ca Ca Ca P N Ca Ca Ca P N Ca Ca Ca P N Ca Ca Ca P N Ca Ca Ca P N Ca Ca Ca P N Ca Nb Rh Rh Rh Nb Rh Rh Rh Nb Rh Rh Rh Nb Rh Rh Rh Nb Rh Rh Rh Nb Rh Rh Rh Nb Rh Rh Rh Nb Rh Rh Rh Nb Rh Rh Rh Nb Rh Rh Rh Nb Rh Rh Rh Nb Rh Rh Rh Nb Rh Rh Rh Nb Rh Rh Rh Nb Rh Rh Rh", "substrate_atoms": 70, "positions_from_the_learned_potential_A": [[-2.35, 5.43, 7.52], [-4.7, 3.08, 8.56], [-4.7, 6.52, 8.87], [-2.35, 3.47, 8.58], [-2.35, 1.42, 10.04], [-2.35, 4.7, 10.55], [-4.7, 0.04, 11.95], [-4.7, 3.27, 12.01], [-2.35, 6.62, 11.94], [-2.35, 4.98, 13.59], [-2.35, 1.66, 13.59], [-4.7, 3.32, 15.25], [-4.7, 0.0, 15.25], [-2.35, 3.32, 15.25], [-2.35, 1.66, 16.91], [-2.35, 4.98, 16.91], [-4.7, 0.0, 18.57], [-4.7, 3.32, 18.57], [-2.35, 0.0, 18.57], [-2.35, 4.98, 20.23], [-2.35, 1.66, 20.23], [-4.7, 3.32, 21.9], [-4.7, 0.0, 21.9], [-2.35, 3.32, 21.9], [-2.35, 1.66, 23.56], [-2.35, 4.98, 23.56], [-4.7, 0.05, 25.4], [-4.68, 3.29, 25.09], [-2.33, 6.57, 25.32], [-2.26, 4.51, 26.48], [-2.35, 1.45, 27.23], [-4.71, 3.22, 28.67], [-4.76, 0.27, 28.48], [-2.33, 3.47, 28.49], [-2.57, 5.62, 29.32], [-7.05, 5.43, 7.52], [-0.0, 3.08, 8.56], [-0.01, 6.52, 8.87], [-7.05, 3.47, 8.58], [-7.05, 1.42, 10.04], [-7.05, 4.7, 10.55], [-0.0, 0.04, 11.95], [-0.01, 3.27, 12.01], [-7.05, 6.62, 11.94], [-7.05, 4.98, 13.59], [-7.05, 1.66, 13.59], [0.0, 3.32, 15.25], [0.0, 0.0, 15.25], [-7.05, 3.32, 15.25], [-7.05, 1.66, 16.91], [-7.05, 4.98, 16.91], [0.0, 0.0, 18.57], [0.0, 3.32, 18.57], [-7.05, 0.0, 18.57], [-7.05, 4.98, 20.23], [-7.05, 1.66, 20.23], [0.0, 3.32, 21.9], [0.0, 0.0, 21.9], [-7.05, 3.32, 21.9], [-7.05, 1.66, 23.56], [-7.05, 4.98, 23.56], [-0.01, 0.09, 25.26], [-9.38, 3.24, 25.03], [-7.06, 6.56, 25.33], [-7.09, 4.46, 26.41], [-7.16, 1.46, 27.2], [-9.39, 3.22, 28.92], [-0.11, 0.22, 28.62], [-7.06, 3.47, 28.45], [-7.15, 5.66, 29.12], [-1.38, 1.02, 42.8], [-2.94, 5.45, 42.88], [-2.17, 3.23, 41.68], [-3.72, 1.03, 41.68], [-2.94, 5.45, 40.25], [-1.38, 1.02, 40.27], [-3.73, 1.03, 38.88], [-2.16, 3.24, 38.88], [-1.38, 1.03, 37.51], [-2.94, 5.46, 37.51], [-2.16, 3.24, 36.14], [-3.73, 1.03, 36.14], [-2.93, 5.46, 34.78], [-1.38, 1.03, 34.77], [-3.73, 1.04, 33.4], [-2.16, 3.23, 33.4], [-1.42, 1.07, 31.96], [-2.88, 5.46, 32.13], [-2.24, 3.21, 30.64], [-3.86, 1.1, 30.69], [-4.51, 3.24, 42.8], [-6.08, 1.02, 42.88], [-5.3, 5.44, 41.68], [-6.85, 3.25, 41.68], [-6.07, 1.03, 40.25], [-4.51, 3.24, 40.27], [-6.86, 3.24, 38.88], [-5.29, 5.45, 38.88], [-4.51, 3.24, 37.51], [-6.07, 1.03, 37.51], [-5.29, 5.46, 36.14], [-6.86, 3.24, 36.14], [-6.08, 1.03, 34.74], [-4.51, 3.24, 34.78], [-6.86, 3.24, 33.41], [-5.27, 5.46, 33.44], [-4.53, 3.25, 32.0], [-6.13, 1.04, 32.07], [-5.18, 5.5, 30.81], [-6.88, 3.25, 30.62], [-7.64, 5.45, 42.8], [-9.21, 3.24, 42.88], [-8.43, 1.01, 41.68], [-0.59, 5.46, 41.68], [-9.21, 3.24, 40.25], [-7.64, 5.45, 40.27], [-0.59, 5.45, 38.88], [-8.42, 1.02, 38.88], [-7.64, 5.46, 37.51], [-9.21, 3.24, 37.51], [-8.42, 1.03, 36.14], [-0.59, 5.46, 36.14], [-9.21, 3.24, 34.75], [-7.64, 5.45, 34.8], [-0.58, 5.45, 33.44], [-8.44, 1.03, 33.42], [-7.59, 5.42, 32.13], [-9.22, 3.24, 32.06], [-8.46, 1.06, 30.71], [-0.41, 5.51, 30.78]], "relaxed_positions_A": [[-2.35, 5.43, 7.52], [-4.7, 3.08, 8.56], [-4.7, 6.52, 8.87], [-2.35, 3.47, 8.58], [-2.35, 1.42, 10.04], [-2.35, 4.7, 10.55], [-4.7, 0.04, 11.95], [-4.7, 3.27, 12.01], [-2.35, 6.62, 11.94], [-2.35, 4.98, 13.59], [-2.35, 1.66, 13.59], [-4.7, 3.32, 15.25], [-4.7, 0.0, 15.25], [-2.35, 3.32, 15.25], [-2.35, 1.66, 16.91], [-2.35, 4.98, 16.91], [-4.7, 0.0, 18.57], [-4.7, 3.32, 18.57], [-2.35, 0.0, 18.57], [-2.35, 4.98, 20.23], [-2.35, 1.66, 20.23], [-4.7, 3.32, 21.9], [-4.7, 0.0, 21.9], [-2.35, 3.32, 21.9], [-2.35, 1.66, 23.56], [-2.35, 4.98, 23.56], [-4.7, 0.05, 25.37], [-4.68, 3.28, 25.14], [-2.33, 6.58, 25.31], [-2.24, 4.55, 26.53], [-2.36, 1.44, 27.22], [-4.71, 3.21, 28.66], [-4.76, 0.24, 28.5], [-2.35, 3.45, 28.54], [-2.55, 5.62, 29.38], [-7.05, 5.43, 7.52], [-0.0, 3.08, 8.56], [-0.01, 6.52, 8.87], [-7.05, 3.47, 8.58], [-7.05, 1.42, 10.04], [-7.05, 4.7, 10.55], [-0.0, 0.04, 11.95], [-0.01, 3.27, 12.01], [-7.05, 6.62, 11.94], [-7.05, 4.98, 13.59], [-7.05, 1.66, 13.59], [0.0, 3.32, 15.25], [0.0, 0.0, 15.25], [-7.05, 3.32, 15.25], [-7.05, 1.66, 16.91], [-7.05, 4.98, 16.91], [0.0, 0.0, 18.57], [0.0, 3.32, 18.57], [-7.05, 0.0, 18.57], [-7.05, 4.98, 20.23], [-7.05, 1.66, 20.23], [0.0, 3.32, 21.9], [0.0, 0.0, 21.9], [-7.05, 3.32, 21.9], [-7.05, 1.66, 23.56], [-7.05, 4.98, 23.56], [-0.01, 0.1, 25.26], [-9.38, 3.24, 25.06], [-7.06, 6.57, 25.32], [-7.1, 4.48, 26.44], [-7.14, 1.44, 27.2], [-9.39, 3.18, 28.94], [-0.12, 0.17, 28.57], [-7.06, 3.46, 28.49], [-7.15, 5.65, 29.15], [-1.37, 1.02, 42.84], [-2.94, 5.45, 42.92], [-2.16, 3.22, 41.73], [-3.71, 1.03, 41.73], [-2.94, 5.45, 40.3], [-1.37, 1.02, 40.31], [-3.72, 1.02, 38.93], [-2.16, 3.24, 38.93], [-1.37, 1.02, 37.56], [-2.94, 5.45, 37.56], [-2.16, 3.24, 36.18], [-3.72, 1.02, 36.18], [-2.93, 5.46, 34.82], [-1.37, 1.03, 34.8], [-3.72, 1.04, 33.44], [-2.16, 3.23, 33.45], [-1.42, 1.07, 32.02], [-2.89, 5.46, 32.19], [-2.23, 3.21, 30.68], [-3.86, 1.09, 30.72], [-4.5, 3.24, 42.84], [-6.07, 1.02, 42.92], [-5.3, 5.44, 41.73], [-6.85, 3.25, 41.73], [-6.07, 1.02, 40.3], [-4.51, 3.24, 40.31], [-6.85, 3.24, 38.93], [-5.29, 5.45, 38.93], [-4.5, 3.24, 37.56], [-6.07, 1.02, 37.56], [-5.29, 5.45, 36.18], [-6.85, 3.24, 36.18], [-6.08, 1.02, 34.79], [-4.5, 3.24, 34.82], [-6.85, 3.24, 33.46], [-5.28, 5.45, 33.47], [-4.53, 3.26, 32.04], [-6.12, 1.04, 32.12], [-5.17, 5.5, 30.82], [-6.89, 3.25, 30.67], [-7.64, 5.45, 42.84], [-9.2, 3.24, 42.92], [-8.43, 1.01, 41.73], [-0.58, 5.46, 41.73], [-9.2, 3.24, 40.3], [-7.64, 5.45, 40.31], [-0.59, 5.45, 38.93], [-8.42, 1.02, 38.93], [-7.64, 5.45, 37.56], [-9.2, 3.24, 37.56], [-8.42, 1.02, 36.18], [-0.59, 5.45, 36.18], [-9.21, 3.24, 34.79], [-7.63, 5.45, 34.83], [-0.58, 5.46, 33.47], [-8.43, 1.02, 33.46], [-7.58, 5.41, 32.16], [-9.22, 3.24, 32.12], [-8.48, 1.04, 30.73], [-0.38, 5.48, 30.81]], "largest_force_eV_per_A": 0.027}, "notes_on_the_results": {"warnings": ["The slab of Ca₃PN carries a field, by which its levels are put 0.14 eV lower at the interface than in its middle. The values are less sure for that.", "Alone, the slab of Ca₃PN has states deep in its gap, as a face that isn't fully reconstructed does. Its bare levels, the dipole and the work may therefore be far from a real surface's, and so may the line-up where the crystals hardly bond.", "The joined cell has rearranged, moving an atom of Ca in Ca₃PN by 1.3 Å, and another search could end elsewhere."]}, "run_times": ["structure search with the learned potential PET-MAD and D3 (130 atoms): 210 s on 16 vCPUs (AMD EPYC).", "r²SCAN+rVV10 potentials and edges of a bulk crystal in our DFT code (5 atoms): 4 s on 16 vCPUs (AMD EPYC).", "HSE06 band edges of a bulk crystal in our DFT code (5 atoms): 7 s on 16 vCPUs (AMD EPYC).", "r²SCAN+rVV10 relaxation of a slab in our DFT code, 7 runs (60 to 130 atoms): 65 to 2,201 s each on 16 vCPUs (AMD EPYC, Intel Xeon).", "r²SCAN+rVV10 single point of a slab in our DFT code, 3 runs (130 atoms): 531 to 737 s each on 60 vCPUs (Intel Xeon).", "r²SCAN+rVV10 single point of a slab in our DFT code, 4 runs (60 to 70 atoms): 73 to 108 s each on 16 vCPUs (AMD EPYC, Intel Xeon)."]}